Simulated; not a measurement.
{"material": "amorphous Si₇₃Ta₁₄Al₁₃ oxynitride with 27% N", "family": "silicate, aluminate and oxynitride glasses", "design": {"Al": 13, "Mg": 0, "Sr": 0, "La": 0, "Y": 0, "Sc": 0, "Ta": 14, "Ti": 0, "nitrogen": 27}, "nominal_atomic_percent": {"Si": 26.39, "Ta": 5.06, "Al": 4.7, "O": 46.61, "N": 17.24}, "method": "One small cell of this glass, which a learned potential quenched from the melt. r²SCAN in the DFT code relaxed the atoms without spin, in a cell whose volume the potential had set, and HSE06 was run on the result. A gap lies between a cell's highest filled and lowest empty levels at Γ, so tail and defect states count. The formation energy is from the elements' crystals and O₂ and N₂ molecules, with no correction. The quench is many orders of magnitude faster than any real melt's, and the glass has no hydrogen or pores, so a deposited film may be denser or lighter. This composition may crystallise, unmix or lose nitrogen when it is really melted.", "check_against_measurements": "None of these values has been checked against measurements.", "atoms_in_the_cell": {"Al": 4, "N": 14, "O": 37, "Si": 21, "Ta": 4}, "shows_crystalline_order": false, "formation_energy_ev_per_atom": -2.321, "r2scan_gap_ev": 2.451, "hse06_gap_ev": 3.433, "relaxation": {"converged": true, "steps": 8, "energy_change_ev": -0.16, "largest_force_left_ev_per_angstrom": 0.025}, "structure_from_the_learned_potential": {"cubic_cell_side_angstrom": 10.274, "positions_angstrom": {"Al": [[7.39, 2.483, 7.353], [1.642, 8.433, 1.601], [1.901, 10.175, 7.246], [3.531, 4.088, 0.878]], "N": [[1.69, 3.553, 5.02], [6.7, 9.305, 3.906], [7.167, 3.063, 9.176], [9.896, 4.497, 10.255], [10.035, 0.079, 4.397], [10.17, 4.901, 3.441], [8.788, 0.924, 2.018], [5.667, 1.964, 6.646], [0.387, 7.038, 1.684], [9.006, 0.018, 9.558], [8.48, 1.002, 6.902], [6.653, 1.197, 0.964], [1.884, 9.135, 5.724], [8.518, 6.571, 10.158]], "O": [[3.141, 2.936, 7.142], [7.74, 8.534, 8.144], [0.711, 2.197, 2.925], [0.55, 1.978, 10.002], [3.378, 6.995, 7.985], [9.488, 2.668, 4.987], [3.289, 5.665, 5.016], [8.273, 6.781, 3.102], [3.787, 5.932, 0.143], [0.758, 3.608, 7.868], [0.955, 1.407, 6.535], [7.503, 3.993, 6.432], [4.011, 0.284, 4.347], [7.78, 3.509, 1.769], [4.186, 8.139, 5.065], [1.244, 9.978, 8.848], [3.538, 0.269, 7.507], [2.717, 8.223, 0.227], [7.586, 8.92, 1.108], [6.731, 1.856, 3.732], [7.18, 5.885, 8.193], [2.232, 3.93, 10.085], [3.215, 4.255, 2.612], [9.815, 9.104, 6.763], [6.192, 5.245, 0.679], [4.38, 3.404, 4.816], [1.144, 6.5, 9.407], [2.428, 8.844, 3.078], [5.03, 4.64, 7.103], [6.076, 6.462, 5.928], [5.296, 7.285, 2.009], [5.857, 9.79, 6.53], [4.718, 2.949, 0.312], [5.897, 7.507, 9.678], [0.006, 7.555, 4.434], [0.747, 10.131, 1.353], [5.6, 0.823, 9.006]], "Si": [[5.082, 0.56, 7.519], [7.448, 1.988, 2.27], [0.367, 0.397, 9.975], [0.814, 3.512, 9.541], [1.61, 2.98, 6.626], [8.723, 9.811, 7.845], [5.936, 2.095, 10.002], [3.076, 4.214, 4.214], [9.935, 6.484, 3.186], [10.267, 0.751, 2.767], [2.698, 6.961, 9.522], [10.169, 6.232, 0.22], [4.558, 3.202, 6.407], [3.056, 9.203, 4.499], [9.691, 1.233, 5.691], [0.298, 3.45, 3.984], [5.286, 6.552, 0.553], [6.606, 5.218, 6.865], [7.991, 0.153, 0.687], [7.425, 7.259, 9.083], [0.271, 8.909, 5.256]], "Ta": [[5.85, 0.461, 4.799], [7.891, 4.456, 0.101], [4.198, 6.714, 6.232], [6.968, 8.011, 2.62]]}}, "structure_relaxed_by_dft": {"cubic_cell_side_angstrom": 10.274, "positions_angstrom": {"Al": [[7.383, 2.492, 7.344], [1.664, 8.444, 1.596], [1.892, 10.183, 7.265], [3.529, 4.074, 0.872]], "N": [[1.695, 3.538, 5.003], [6.706, 9.265, 3.958], [7.168, 3.021, 9.178], [9.872, 4.53, 10.231], [10.046, 0.088, 4.395], [10.172, 4.91, 3.399], [8.776, 0.909, 2.028], [5.653, 1.965, 6.659], [0.418, 7.06, 1.668], [9.003, 0.006, 9.569], [8.479, 0.994, 6.902], [6.623, 1.167, 0.988], [1.886, 9.165, 5.729], [8.512, 6.593, 10.183]], "O": [[3.134, 2.949, 7.138], [7.747, 8.527, 8.13], [0.673, 2.216, 2.906], [0.523, 1.994, 9.975], [3.369, 7.007, 7.977], [9.496, 2.678, 5.002], [3.255, 5.644, 5.064], [8.294, 6.819, 3.078], [3.792, 5.93, 0.124], [0.76, 3.636, 7.863], [0.953, 1.417, 6.554], [7.506, 4.001, 6.424], [4.051, 0.269, 4.394], [7.765, 3.484, 1.764], [4.162, 8.106, 5.072], [1.234, 9.97, 8.866], [3.526, 0.287, 7.519], [2.743, 8.233, 0.217], [7.579, 8.904, 1.144], [6.739, 1.828, 3.748], [7.213, 5.876, 8.187], [2.207, 3.935, 10.102], [3.234, 4.28, 2.616], [9.833, 9.11, 6.766], [6.196, 5.247, 0.627], [4.385, 3.407, 4.822], [1.142, 6.522, 9.383], [2.452, 8.862, 3.081], [5.029, 4.664, 7.101], [6.079, 6.475, 5.932], [5.299, 7.272, 1.99], [5.834, 9.773, 6.548], [4.698, 2.93, 0.283], [5.897, 7.518, 9.658], [0.051, 7.567, 4.408], [0.751, 10.152, 1.366], [5.617, 0.773, 9.014]], "Si": [[5.069, 0.563, 7.522], [7.434, 1.969, 2.28], [0.356, 0.413, 9.983], [0.79, 3.535, 9.537], [1.603, 2.997, 6.625], [8.737, 9.798, 7.847], [5.919, 2.052, 10.008], [3.087, 4.197, 4.212], [9.958, 6.496, 3.162], [10.265, 0.761, 2.76], [2.693, 6.966, 9.51], [10.164, 6.256, 0.207], [4.554, 3.212, 6.419], [3.059, 9.21, 4.511], [9.701, 1.235, 5.689], [0.288, 3.467, 3.977], [5.288, 6.553, 0.53], [6.613, 5.222, 6.859], [7.983, 0.146, 0.701], [7.436, 7.252, 9.085], [0.278, 8.915, 5.247]], "Ta": [[5.888, 0.42, 4.812], [7.883, 4.419, 0.096], [4.199, 6.699, 6.235], [6.958, 7.995, 2.633]]}}, "run_times": ["a learned potential's quench at 7 K/ps in LAMMPS, 4 melts to a run, 4 runs (399 to 401 atoms): 4,406 to 8,257 s each on 4 vCPUs (AMD EPYC).", "a learned potential's quench of 6 small cells in LAMMPS (80 atoms): 295 s on 4 vCPUs (AMD EPYC).", "r²SCAN relaxation, 6 runs (78 to 83 atoms): 32 to 97 s each on 16 vCPUs (AMD EPYC, Intel Xeon).", "r²SCAN single point, 6 runs (78 to 83 atoms): 8 to 13 s each on 16 vCPUs (AMD EPYC).", "HSE06 single point, 6 runs (78 to 83 atoms): 14 to 29 s each on 16 vCPUs (AMD EPYC)."]}